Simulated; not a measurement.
{"formula": "Ba3Sr3Mo2N8", "space_group": "P2_12_12_1", "property": "Bader charges", "method": {"name": "r²SCAN, with Bader's analysis of the density", "program": "our DFT code", "known_error": "In our tests on over 100 crystals, our DFT code's and VASP's mean charges of an element differed by 0.01 e in the median, and by about 0.3 e at most, in perchlorates, where our DFT code's match a calculation with all the electrons."}, "notes": ["A Bader charge is not an oxidation state: in a salt it's usually smaller, and in an alloy it also counts how the atoms share the space.", "Our own script averages the atoms' charges, and gives any maximum of the density on a bond between two like atoms of a non-metal or metalloid to those atoms.", "The remaining notes are on the crystal's structure and ground state.", "The gap in r²SCAN is typically 20 to 30% too narrow, by our tests."], "values": {"mean_charges_e": {"Ba": 1.42, "Sr": 1.5, "Mo": 2.06, "N": -1.61}, "mean_basin_volumes_Å3": {"Ba": 26.7, "Sr": 18.4, "Mo": 11.8, "N": 19.5}}, "structure": {"cell": {"a": 9.938, "b": 10.598, "c": 11.959}, "sites": [["Ba", "4a", 0.0574, 0.0213, 0.3658], ["Ba", "4a", 0.0595, 0.5235, 0.6303], ["Ba", "4a", 0.1201, 0.7223, 0.8962], ["Sr", "4a", 0.1276, 0.2166, 0.111], ["Sr", "4a", 0.2178, 0.1261, 0.6464], ["Sr", "4a", 0.2178, 0.6256, 0.3552], ["Mo", "4a", 0.0496, 0.3481, 0.361], ["Mo", "4a", 0.0496, 0.8463, 0.6327], ["N", "4a", 0.0467, 0.9827, 0.0775], ["N", "4a", 0.0491, 0.4762, 0.9319], ["N", "4a", 0.068, 0.243, 0.7865], ["N", "4a", 0.0674, 0.7445, 0.2196], ["N", "4a", 0.1281, 0.2498, 0.4725], ["N", "4a", 0.1329, 0.7468, 0.525], ["N", "4a", 0.181, 0.4059, 0.262], ["N", "4a", 0.1801, 0.9081, 0.7312]], "relaxed_in": "r²SCAN", "starting_structure": "a guess, made by putting other elements into another crystal's structure, and relaxing or resizing it with learned potentials"}, "ground_state": {"method": "r²SCAN", "program": "our DFT code", "energy_above_hull_meV_per_atom": 0, "magnetic_order": "none"}, "run_times": {"this_property": ["Our DFT code, r²SCAN single point with Bader charges (64 atoms, 36 k-points): 61 s on 16 vCPUs (AMD EPYC)."]}}